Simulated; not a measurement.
{"material": "Fm-3m PbSe(100) on P-3m1 HfS₂(0001)", "family": "junctions of semiconductors and insulators", "design": {"substrate": "HfS2", "film": "PbSe", "fit": 1}, "method": "One abrupt interface between two stoichiometric slabs in vacuum, at 0 K, with the film strained to the substrate. Indices are on the axes of each space group's standard setting. Each crystal was relaxed beforehand in r²SCAN+rVV10 in VASP. The learned potential PET-MAD ranked its faces and endings, and with D3 chose the arrangement, and but for magnetic metals and some other magnets set the film's thinning and inner displacements and each slab's far face, which DFT holds as they are. r²SCAN+rVV10 in our DFT code (PAW, 480 eV, dipole correction) relaxed up to 6 Å on each side of the interface, and the same atoms of each slab alone, for up to three pairs of endings. The values are those of the pair with the highest work of separation less the cost of its two cuts, which is the potential's less what the bare slabs gain in DFT. Band edges are those of the unstrained bulk crystals in HSE06, plus any spin–orbit shift, lined up by the atoms' potentials in each slab's middle, and followed to the interface along any field there. The spin–orbit shifts of PbSe are HSE06's own, on that build. They're how far the whole zone's edges move, against the mean potential, when the coupling is turned on. The spin–orbit shifts of HfS₂ are from r²SCAN in VASP.", "check_against_measurements": {"summary": "The valence offsets were compared with published measurements on 103 pairs, whatever face was measured, and the conduction offsets on 40, many of them derived from measured gaps. They were 0.91 and 0.93 eV off (root mean square). Half of the valence offsets were within 0.38 eV, but 19 missed by over 1 eV, and the worst by 3.9 eV. Sorted afterwards, those with a face that is said to be made neutral by a partly filled plane, or with a warning of a field, did no better than predicting no change, and those with a gap of over 6 eV were about 1.2 eV off. The work and the dipole are unchecked. About a fifth of the library was added after this comparison: most of its magnets, ordered alloys and semimetals, every crystal of over 24 atoms, and those with Pr, Nd or a noble gas.", "properties": {"valence offset": {"bar": "missed, with a mean error in a change of 0.92 eV, against a bar of 0.35 and 1.76 for predicting no change", "least_change_taken_as_resolved": "0.95 eV"}, "conduction offset": {"bar": "missed, with a mean error in a change of 0.70 eV, against a bar of 0.35 and 1.42 for predicting no change", "least_change_taken_as_resolved": "0.95 eV"}}}, "known_limit": "Our DFT code often warns that a k-mesh, which is shifted off Γ, lacks the crystal's symmetry. For 107 bulk crystals with that warning, the HSE06 gaps were within 0.1 eV of VASP's. Its effect on the slabs is untested.", "warnings": ["Nothing tests how far the two crystals would react in time, or whether this interface could be grown. Other faces, endings or oxygen contents can give very different values."], "caution": "Some of these results are doubtful; see the notes after them.", "substrate": {"formula": "HfS2", "space_group": "P-3m1", "lattice_lengths_A": [3.63, 3.63, 5.885], "face": "(0001)", "cells_in_the_ending": 1, "outer_planes_before_relaxing": "S, Hf at 1.4 Å, S at 2.9 Å", "on_the_relaxed_bare_face": "each element's outermost atom lies at a depth of 0.0 Å for S and 1.4 Å for Hf", "hse06_gap_eV": 1.85, "r2scan_rvv10_gap_without_spin_orbit_coupling_eV": 1.33, "spin_orbit_coupling_included": true, "bare_ionisation_energy_eV": 6.81, "bare_electron_affinity_eV": 4.96}, "film": {"formula": "PbSe", "space_group": "Fm-3m", "lattice_lengths_A": [6.145, 6.145, 6.145], "face": "(100)", "cells_in_the_ending": 1, "outer_planes_before_relaxing": "PbSe, PbSe at 3.1 Å", "on_the_relaxed_bare_face": "each element's outermost atom lies at a depth of 0.0 Å for Se and 0.1 Å for Pb", "note": "The lattice lengths are the unstrained crystal's, and the bare levels the strained film's.", "hse06_gap_eV": 0.15, "r2scan_rvv10_gap_without_spin_orbit_coupling_eV": 0.57, "spin_orbit_coupling_included": true, "bare_ionisation_energy_eV": 4.53, "bare_electron_affinity_eV": 4.38}, "fit": "3 cells of PbSe(100) on 5 of HfS₂(0001), with [001] along [1-100], in 57.1 Å² and 108 atoms; the film is strained by +2.3% and −1.6% in the plane and +0.1% along its normal", "values": {"valence_offset_eV": 1.7, "conduction_offset_eV": 0.01, "work_of_separation_J_per_m2": 0.35, "shortest_distance_across_A": 3.39, "interface_dipole_eV": -0.57, "alignment": "between types I and II, as the two conduction edges are nearly level"}, "standard_errors": {"valence_offset_eV": 0.2, "conduction_offset_eV": 0.2, "interface_dipole_eV": 0.2}, "definitions": {"valence_offset_eV": "The film's valence edge less the substrate's.", "conduction_offset_eV": "The film's conduction edge less the substrate's.", "work_of_separation_J_per_m2": "The energy to part the interface into two relaxed slabs, with the film still strained.", "shortest_distance_across_A": "The shortest distance between an atom of the substrate and one of the film.", "interface_dipole_eV": "How far joining raises the film's levels against the substrate's, from where a common vacuum level puts them.", "standard_errors": "Rough allowances for tied endings, a field in a slab, charge in r²SCAN's bands or a semimetal's gap on the k-mesh. They aren't statistical, and leave out the method's own error."}, "search": ["the learned potential PET-MAD, with D3's dispersion, relaxed 32 placings, and has a work of separation of 0.49 J/m² for this one", "HfS₂ ends, before relaxing and in one cell of its face, in S, Hf at 1.4 Å, S at 2.9 Å", "PbSe ends, before relaxing and in one cell of its face, in PbSe, PbSe at 3.1 Å"], "other_endings": [], "bonding": "shortest distance across 3.39 Å (Pb–S, the film's atom first); contacts within 1.17 times their covalent radii and 0.7 Å of both atoms' shortest: none", "structure": {"cell_A": [[0.0, 6.287, 0.0], [-9.075, -3.144, 0.0], [0.0, 0.0, 60.48]], "symbols": "S Hf S S Hf S S Hf S S Hf S S Hf S S Hf S S Hf S S Hf S S Hf S S Hf S S Hf S S Hf S S Hf S S Hf S S Hf S S Hf S S Hf S S Hf S S Hf S S Hf S Pb Se Pb Se Pb Se Pb Se Pb Se Pb Se Pb Se Pb Se Pb Se Pb Se Pb Se Pb Se Pb Se Pb Se Pb Se Pb Se Pb Se Pb Se Pb Se Pb Se Pb Se Pb Se Pb Se Pb Se", "substrate_atoms": 60, "positions_from_the_learned_potential_A": [[-5.45, 1.04, 7.71], [-7.27, -0.01, 9.15], [-7.26, 2.09, 10.58], [-5.44, 1.05, 13.6], [-7.26, 0.0, 15.03], [-7.26, 2.1, 16.47], [-5.44, 1.05, 19.48], [-7.26, 0.0, 20.92], [-7.26, 2.1, 22.35], [-5.45, 1.06, 25.32], [-7.25, -0.0, 26.75], [-7.25, 2.09, 28.21], [-1.82, 1.04, 7.71], [-3.64, -0.01, 9.15], [-3.63, 2.09, 10.58], [-1.81, 1.05, 13.6], [-3.63, 0.0, 15.03], [-3.63, 2.1, 16.47], [-1.81, 1.05, 19.48], [-3.63, 0.0, 20.92], [-3.63, 2.1, 22.35], [-1.81, 1.05, 25.33], [-3.63, 0.01, 26.74], [-3.64, 2.11, 28.2], [-3.63, 4.18, 7.71], [-5.45, 3.13, 9.15], [-5.45, -1.06, 10.58], [-3.63, 4.19, 13.6], [-5.44, 3.14, 15.03], [-5.44, -1.05, 16.47], [-3.63, 4.19, 19.48], [-5.44, 3.14, 20.92], [-5.44, -1.05, 22.35], [-3.63, 4.2, 25.32], [-5.44, 3.15, 26.74], [-5.44, -1.03, 28.2], [-7.26, -2.1, 7.71], [-0.01, 6.27, 9.15], [-0.0, 2.09, 10.58], [-7.26, -2.1, 13.6], [0.0, 0.0, 15.03], [-0.0, 2.1, 16.47], [-7.26, -2.1, 19.48], [0.0, 0.0, 20.92], [-0.0, 2.1, 22.35], [-7.27, -2.1, 25.33], [-9.07, 3.13, 26.75], [-9.07, -1.06, 28.21], [-0.0, 4.18, 7.71], [-1.82, 3.13, 9.15], [-1.82, 5.23, 10.58], [-0.0, 4.19, 13.6], [-1.81, 3.14, 15.03], [-1.81, 5.24, 16.47], [-0.0, 4.19, 19.48], [-1.81, 3.14, 20.92], [-1.81, 5.24, 22.35], [-9.07, 1.04, 25.33], [-1.82, 3.14, 26.75], [-1.82, 5.24, 28.21], [-3.22, 0.88, 52.74], [-3.21, 3.99, 52.77], [-3.21, 4.01, 49.87], [-3.21, 0.86, 49.86], [-3.22, 0.88, 46.66], [-3.22, 4.02, 46.66], [-3.22, 4.02, 43.59], [-3.22, 0.88, 43.59], [-3.22, 0.88, 40.51], [-3.22, 4.02, 40.51], [-3.22, 4.02, 37.43], [-3.22, 0.88, 37.43], [-3.21, 0.85, 34.24], [-3.21, 3.97, 34.24], [-3.21, 4.17, 31.25], [-3.21, 0.78, 31.4], [-0.19, 4.03, 52.74], [-0.19, 0.85, 52.77], [-0.19, 0.87, 49.87], [-0.19, 4.0, 49.86], [-0.19, 4.02, 46.66], [-0.19, 0.88, 46.66], [-0.19, 0.88, 43.59], [-0.19, 4.02, 43.59], [-0.19, 4.02, 40.51], [-0.19, 0.88, 40.51], [-0.19, 0.88, 37.43], [-0.19, 4.02, 37.43], [-0.19, 4.01, 34.24], [-0.19, 0.84, 34.29], [-0.19, 1.01, 31.28], [-0.19, 3.95, 31.39], [-6.24, 4.03, 52.74], [-6.24, 0.85, 52.77], [-6.24, 0.87, 49.87], [-6.24, 4.0, 49.86], [-6.24, 4.02, 46.66], [-6.24, 0.88, 46.66], [-6.24, 0.88, 43.59], [-6.24, 4.02, 43.59], [-6.24, 4.02, 40.51], [-6.24, 0.88, 40.51], [-6.24, 0.88, 37.43], [-6.24, 4.02, 37.43], [-6.24, 4.0, 34.24], [-6.24, 0.83, 34.25], [-6.25, 1.02, 31.26], [-6.24, 3.93, 31.39]], "relaxed_positions_A": [[-5.45, 1.04, 7.71], [-7.27, -0.01, 9.15], [-7.26, 2.09, 10.58], [-5.44, 1.05, 13.6], [-7.26, 0.0, 15.03], [-7.26, 2.1, 16.47], [-5.44, 1.05, 19.48], [-7.26, 0.0, 20.92], [-7.26, 2.1, 22.35], [-5.45, 1.08, 25.32], [-7.26, 0.02, 26.75], [-7.26, 2.12, 28.21], [-1.82, 1.04, 7.71], [-3.64, -0.01, 9.15], [-3.63, 2.09, 10.58], [-1.81, 1.05, 13.6], [-3.63, 0.0, 15.03], [-3.63, 2.1, 16.47], [-1.81, 1.05, 19.48], [-3.63, 0.0, 20.92], [-3.63, 2.1, 22.35], [-1.81, 1.07, 25.32], [-3.63, 0.03, 26.75], [-3.63, 2.13, 28.2], [-3.63, 4.18, 7.71], [-5.45, 3.13, 9.15], [-5.45, -1.06, 10.58], [-3.63, 4.19, 13.6], [-5.44, 3.14, 15.03], [-5.44, -1.05, 16.47], [-3.63, 4.19, 19.48], [-5.44, 3.14, 20.92], [-5.44, -1.05, 22.35], [-3.63, 4.22, 25.32], [-5.44, 3.17, 26.75], [-5.44, -1.02, 28.2], [-7.26, -2.1, 7.71], [-0.01, 6.27, 9.15], [-0.0, 2.09, 10.58], [-7.26, -2.1, 13.6], [0.0, 0.0, 15.03], [0.0, 2.1, 16.47], [-7.26, -2.1, 19.48], [0.0, 0.0, 20.92], [0.0, 2.1, 22.35], [-7.26, -2.08, 25.32], [-9.08, 3.16, 26.76], [-9.07, -1.03, 28.2], [-0.0, 4.18, 7.71], [-1.82, 3.13, 9.15], [-1.82, 5.23, 10.58], [0.0, 4.19, 13.6], [-1.81, 3.14, 15.03], [-1.81, 5.24, 16.47], [0.0, 4.19, 19.48], [-1.81, 3.14, 20.92], [-1.81, 5.24, 22.35], [-9.08, 1.07, 25.32], [-1.82, 3.17, 26.76], [-1.82, 5.26, 28.21], [-3.21, 0.82, 52.76], [-3.21, 3.94, 52.79], [-3.21, 3.96, 49.89], [-3.21, 0.8, 49.88], [-3.21, 0.82, 46.69], [-3.21, 3.96, 46.69], [-3.21, 3.96, 43.61], [-3.21, 0.82, 43.61], [-3.21, 0.82, 40.53], [-3.21, 3.96, 40.53], [-3.21, 3.96, 37.46], [-3.21, 0.82, 37.46], [-3.21, 0.85, 34.29], [-3.21, 3.95, 34.28], [-3.21, 4.11, 31.35], [-3.21, 0.75, 31.41], [-0.19, 3.97, 52.76], [-0.18, 0.79, 52.79], [-0.18, 0.81, 49.89], [-0.18, 3.95, 49.88], [-0.19, 3.96, 46.69], [-0.19, 0.82, 46.69], [-0.19, 0.82, 43.61], [-0.19, 3.96, 43.61], [-0.19, 3.96, 40.53], [-0.19, 0.82, 40.53], [-0.19, 0.82, 37.46], [-0.19, 3.96, 37.46], [-0.19, 4.0, 34.29], [-0.19, 0.82, 34.31], [-0.18, 0.95, 31.38], [-0.19, 3.92, 31.4], [-6.24, 3.97, 52.76], [-6.23, 0.79, 52.79], [-6.23, 0.81, 49.89], [-6.23, 3.95, 49.88], [-6.24, 3.96, 46.69], [-6.24, 0.82, 46.69], [-6.24, 0.82, 43.61], [-6.24, 3.96, 43.61], [-6.24, 3.96, 40.53], [-6.24, 0.82, 40.53], [-6.24, 0.82, 37.46], [-6.24, 3.96, 37.46], [-6.24, 4.0, 34.29], [-6.24, 0.81, 34.29], [-6.24, 0.96, 31.36], [-6.25, 3.91, 31.4]], "largest_force_eV_per_A": 0.008}, "notes_on_the_results": {"warnings": ["Spin–orbit coupling may close or invert PbSe's gap, so its edges may be out by a few tenths of an eV.", "In r²SCAN's narrower gaps the two crystals' bands overlap, so charge that passes between them may make the offsets too small.", "The comparison with measurements had no search of the whole zone, and took every spin–orbit shift from r²SCAN, so it doesn't test how the edges of PbSe are found here."]}, "run_times": ["structure search with the learned potential PET-MAD and D3 (108 atoms): 109 s on 16 vCPUs (AMD EPYC).", "r²SCAN+rVV10 potentials and edges of a bulk crystal in our DFT code, 2 runs (2 to 3 atoms): 4 to 5 s each on 16 vCPUs (AMD EPYC).", "HSE06 band edges of a bulk crystal in our DFT code, 2 runs (2 to 3 atoms): 6 to 8 s each on 16 vCPUs (AMD EPYC).", "r²SCAN+rVV10 relaxation of a slab in our DFT code, 3 runs (48 to 108 atoms): 33 to 365 s each on 16 vCPUs (AMD EPYC, Intel Xeon).", "r²SCAN+rVV10 single point of a slab in our DFT code, 3 runs (48 to 108 atoms): 48 to 300 s each on 16 vCPUs (AMD EPYC).", "HSE06 band edges of HfS₂, at listed points and over the zone, in our DFT code (3 atoms): 14 s on 16 vCPUs (AMD EPYC).", "HSE06 band edges of PbSe, at listed points and over the zone, in our DFT code (2 atoms): 9 s on 16 vCPUs (Intel Xeon).", "HSE06 band edges of PbSe over the zone, without and with spin–orbit coupling, each started from r²SCAN, in our DFT code (2 atoms): 41 s on 16 vCPUs (Intel Xeon)."]}